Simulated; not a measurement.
{"formula": "Sr3ZnO4", "space_group": "Cmmm", "property": "phonon spectrum", "method": {"name": "harmonic phonons by finite displacements in r²SCAN", "program": "Our DFT code for the forces and phonopy 4.13 for the dynamical matrices, with our own scripts for the force constants, their interpolation and the sums", "known_error": "In our tests of r²SCAN, 11 of 136 crystals with a measured structure had an imaginary mode, and in 7 crystals whose lowest mode was at 20i to 73i cm⁻¹, VASP's lay within 9 cm⁻¹ of it. Those tests had phonopy's usual interpolation, and not this one, which hasn't been tested against measurement. It's least sure for the softest sound waves, which it can make too stiff or too soft, above all in layers, chains or molecules."}, "notes": ["The force constants are from frozen waves at 8 distinct wavevectors, on a superlattice that is at least 13 Å across.", "The LO–TO splitting is from Born charges and ε∞ found by perturbation theory in our DFT code with r²SCAN.", "The optical frequencies at Γ are without the shift of the longitudinal modes.", "The zone's boundary is listed only where a wave doubles the cell.", "A negative frequency is an imaginary one.", "Wavevectors q are in the reciprocal axes of the conventional cell. After ≡ comes the shortest equivalent one.", "The remaining notes are on the crystal's structure and ground state.", "The gap in r²SCAN is typically 20 to 30% too narrow, by our tests."], "caution": "Some of these results are doubtful; see the notes after them.", "structure": {"cell": {"a": 6.946, "b": 10.49, "c": 3.414}, "sites": [["Sr", "2a", 0, 0, 0], ["Sr", "4f", 0.25, 0.25, 0.5], ["Zn", "2b", 0.5, 0, 0], ["O", "4h", 0.2903, 0, 0.5], ["O", "4i", 0, 0.2312, 0]], "relaxed_in": "r²SCAN", "starting_structure": "a guess, made by putting other elements into a known structure and scaling its cell"}, "values": {"has_imaginary_modes": true, "most_imaginary_frequency_cm-1": -141, "most_imaginary_at": "q = (1/2, 1/2, 0)", "highest_frequency_cm-1": 512, "optical_frequencies_at_gamma_cm-1": [-85, -85, -74, 58, 99, 112, 141, 150, 156, 170, 221, 222, 266, 266, 302, 335, 344, 345, 374, 423, 497], "highest_longitudinal_frequency_at_gamma_cm-1": 512, "frequencies_at_zone_boundary_cm-1": {"q = (1/2, 1/2, 0)": [-141, -69, -53, 57, 98, 110, 114, 117, 121, 153, 161, 172, 181, 207, 218, 255, 299, 329, 352, 356, 389, 389, 494, 496], "q = (1, 0, 1/2)": [-103, -51, 58, 78, 94, 124, 135, 153, 158, 167, 174, 219, 230, 242, 264, 275, 289, 311, 339, 372, 384, 385, 393, 496], "q = (1, 0, 0) ≡ (0, 1, 0)": [-86, -83, -68, 68, 75, 80, 80, 128, 141, 143, 149, 157, 168, 186, 230, 255, 281, 337, 346, 372, 391, 414, 425, 497], "q = (0, 0, 1/2)": [-74, -48, 89, 107, 110, 115, 133, 154, 170, 180, 180, 185, 223, 276, 289, 291, 292, 311, 351, 369, 372, 376, 383, 494], "q = (1/2, 1/2, 1/2)": [-20, 62, 70, 79, 88, 101, 112, 149, 153, 176, 206, 209, 215, 236, 273, 285, 302, 346, 352, 355, 377, 380, 440, 442]}, "dispersion_cm-1": {"(ζ, 0, 0)": {"ζ = 0": [-85, -85, -74, 0, 0, 0, 58, 99, 129, 141, 156, 170, 215, 222, 253, 266, 266, 302, 335, 345, 374, 423, 497, 512], "ζ = 1/4*": [-120, -81, -71, 39, 65, 73, 76, 104, 135, 143, 164, 167, 204, 222, 238, 254, 302, 305, 340, 343, 368, 420, 494, 512], "ζ = 1/2*": [-138, -75, -70, 76, 77, 98, 116, 119, 133, 152, 172, 174, 182, 205, 217, 245, 300, 340, 351, 355, 361, 411, 479, 509], "ζ = 3/4*": [-121, -73, -72, 81, 91, 94, 96, 124, 135, 150, 161, 165, 178, 187, 216, 251, 290, 342, 343, 365, 396, 402, 446, 502], "ζ = 1": [-86, -83, -68, 68, 75, 80, 80, 128, 141, 143, 149, 157, 168, 186, 230, 255, 281, 337, 346, 372, 391, 414, 425, 497]}, "(0, ζ, 0)": {"ζ = 0": [-85, -74, 0, 0, 0, 35, 58, 99, 112, 141, 150, 156, 178, 221, 263, 266, 302, 335, 341, 344, 374, 423, 452, 497], "ζ = 1/4*": [-84, -76, 21, 23, 25, 55, 63, 98, 114, 141, 149, 156, 176, 217, 255, 267, 299, 336, 345, 347, 374, 422, 450, 497], "ζ = 1/2*": [-83, -81, -15, 45, 46, 74, 92, 95, 117, 142, 149, 156, 171, 206, 247, 260, 292, 337, 347, 363, 373, 419, 444, 498], "ζ = 3/4*": [-85, -83, -54, 62, 63, 80, 88, 123, 126, 142, 149, 156, 169, 193, 238, 256, 285, 337, 347, 372, 381, 415, 433, 497], "ζ = 1": [-86, -83, -68, 68, 75, 80, 80, 128, 141, 143, 149, 157, 168, 186, 230, 255, 281, 337, 346, 372, 391, 414, 425, 497]}, "(0, 0, ζ)": {"ζ = 0": [-85, -74, -9, 0, 0, 0, 58, 108, 112, 141, 150, 170, 221, 222, 244, 266, 266, 302, 344, 345, 374, 423, 497, 501], "ζ = 1/8*": [-81, -75, 36, 52, 60, 73, 83, 116, 130, 151, 168, 168, 220, 226, 259, 265, 275, 301, 341, 349, 374, 416, 481, 501], "ζ = 1/4*": [-74, -69, 67, 70, 88, 110, 121, 130, 161, 169, 174, 184, 225, 248, 251, 268, 302, 327, 330, 361, 375, 396, 441, 500], "ζ = 3/8*": [-73, -56, 80, 99, 109, 111, 130, 154, 167, 175, 179, 201, 210, 262, 279, 282, 306, 307, 363, 368, 376, 376, 393, 496], "ζ = 1/2": [-74, -48, 89, 107, 110, 115, 133, 154, 170, 180, 180, 185, 223, 276, 289, 291, 292, 311, 351, 369, 372, 376, 383, 494]}}, "density_of_states": {"bin_width_cm-1": 40, "percent_of_modes": [1, 6, 10, 13, 11, 9, 7, 7, 7, 11, 2, 3, 3], "percent_imaginary": 8.7}, "mean_frequency_cm-1": null, "zero_point_energy_meV_per_atom": null, "vibrational_entropy_J_per_K_mol_atoms": null, "isochoric_heat_capacity_J_per_K_mol_atoms": null}, "ground_state": {"method": "r²SCAN", "program": "our DFT code", "energy_above_hull_meV_per_atom": 192, "magnetic_order": "none"}, "notes_on_the_results": {"notes": ["For the interpolation, each force constant, apart from the dipoles' part, which is summed by Ewald's method, is shared among its pair's periodic images, with weights that fall as the seventh power of their distance, and the shares are then adjusted to meet Born and Huang's conditions of rotational invariance and zero stress. That leaves the modes at the superlattice's own wavevectors as they were calculated.", "There are imaginary modes at 8 of the 8 wavevectors that were calculated. The lowest calculated mode is 141i cm⁻¹ at q = (1/2, 1/2, 0). It has 90% of its kinetic energy on O, and moves the atoms mostly along c. O moves furthest. So the crystal would distort at 0 K, unless zero-point motion prevents it. Heat can make such a structure stable, which harmonic phonons can't show.", "The sums over the modes don't count as values, since they need every mode to be real. With every imaginary mode, which is 8.7% of all, taken as a real one of the same size, the sums over the zone give a mean frequency of 223 cm⁻¹, a zero-point energy of 41.5 meV per atom, and at 298 K an entropy of 29.8 and a heat capacity of 22.2 J/(K·mol of atoms).", "The dispersion's lines are in the reciprocal axes of the conventional cell, and run from Γ up to the wave that doubles the primitive cell. A point with * is interpolated, which is least sure for the lowest branches, and can make a real mode imaginary, or an imaginary one real. At ζ = 0 the longitudinal modes have their shift for that direction."]}, "run_times": {"this_property": ["Our DFT code, r²SCAN single point, 41 runs: from 10 s (8 atoms, 128 k-points) to 32 s (16 atoms, 4×4×4 k-mesh) on 4 vCPUs (AMD EPYC), summing to 16 min.", "Our DFT code, r²SCAN single point, 14 runs (32 atoms, 32 k-points): 14 to 20 s each on 16 vCPUs (AMD EPYC), summing to 4.2 min.", "Our DFT code, r²SCAN DFPT permittivity and Born charges with their ground state (8 atoms, 120 k-points, further k-points of its own for the field's response): 14 s on 16 vCPUs (Intel Xeon).", "phonopy, phonon spectrum and thermal properties from given force constants (8 atoms): 2 s on 4 vCPUs (Intel Xeon).", "phonopy, phonon spectrum and thermal properties from given force constants (8 atoms): 8 s on 1 vCPU (Intel Xeon).", "phonopy, phonon density of states from given force constants (8 atoms): 2 s on 1 vCPU (Intel Xeon).", "phonopy, phonon dispersion from given force constants (8 atoms): 1 s on 1 vCPU (Intel Xeon).", "Together these used 2.2 vCPU-hours."]}}